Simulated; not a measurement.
{"series": "Solutes and the host's own atoms diffusing along the (10-12)[1-210] symmetric tilt boundary of Co (hcp)", "what_changes": "the moving element", "about": "These values are gathered from the members' own records, and the series may have further members that aren't given here. A pair of members is compared in the methods that have both. The methods disagree on it if two put it in opposite orders, each by more than any stated margin, and it's otherwise too close to tell if one is within that margin. Signs are counted likewise. A percentage is null where the mean size is within the margin. Agreement between methods doesn't show that they're right.", "quantities": [{"quantity": "activation energy in the easiest direction, in eV", "methods_and_checks": ["Each activation energy counts from the lowest state in its own cell, so a boundary that binds the mover can have a higher one than the crystal and still carry more. H, B, C, N and O were made to travel only as interstitials. This sort missed its lab check, of activation energies in metals. Differences between guests in one metal were off by 0.41 eV, or 148% of their measured size. Differences between metals' self-diffusion were off by 0.50 eV, or 54% of their measured size. Most guests' measurements are of the triple product, which includes segregation, and were compared with the route's top over the guest in the perfect crystal. The median of three of our higher-energy boundaries stood for a polycrystal. Each was taken in its easiest direction, though a real polycrystal needs the harder ones too."], "members": [{"member": "H"}, {"member": "B"}, {"member": "C"}, {"member": "N"}, {"member": "O"}, {"member": "S"}, {"member": "Cr"}, {"member": "Co's own atoms"}, {"member": "Cu"}]}, {"quantity": "segregation energy of the lowest state, in eV (negative where it's bound)", "methods_and_checks": ["Each activation energy counts from the lowest state in its own cell, so a boundary that binds the mover can have a higher one than the crystal and still carry more. H, B, C, N and O were made to travel only as interstitials. This sort missed its lab check, of activation energies in metals. Differences between guests in one metal were off by 0.41 eV, or 148% of their measured size. Differences between metals' self-diffusion were off by 0.50 eV, or 54% of their measured size. Most guests' measurements are of the triple product, which includes segregation, and were compared with the route's top over the guest in the perfect crystal. The median of three of our higher-energy boundaries stood for a polycrystal. Each was taken in its easiest direction, though a real polycrystal needs the harder ones too."], "members": [{"member": "H"}, {"member": "B"}, {"member": "C"}, {"member": "N"}, {"member": "O"}, {"member": "S"}, {"member": "Cr"}, {"member": "Cu"}]}, {"quantity": "activation energy in the easiest direction less the perfect crystal's, in eV", "methods_and_checks": ["Each activation energy counts from the lowest state in its own cell, so a boundary that binds the mover can have a higher one than the crystal and still carry more. H, B, C, N and O were made to travel only as interstitials. This sort missed its lab check, of activation energies in metals. Differences between guests in one metal were off by 0.41 eV, or 148% of their measured size. Differences between metals' self-diffusion were off by 0.50 eV, or 54% of their measured size. Most guests' measurements are of the triple product, which includes segregation, and were compared with the route's top over the guest in the perfect crystal. The median of three of our higher-energy boundaries stood for a polycrystal. Each was taken in its easiest direction, though a real polycrystal needs the harder ones too."], "members": [{"member": "H"}, {"member": "B"}, {"member": "C"}, {"member": "N"}, {"member": "O"}, {"member": "S"}, {"member": "Cr"}, {"member": "Co's own atoms"}, {"member": "Cu"}]}, {"quantity": "activation energy of that mover's dilute flux in the easiest direction less the perfect crystal's, in eV (with the segregation energy counted)", "methods_and_checks": ["Each activation energy counts from the lowest state in its own cell, so a boundary that binds the mover can have a higher one than the crystal and still carry more. H, B, C, N and O were made to travel only as interstitials. This sort missed its lab check, of activation energies in metals. Differences between guests in one metal were off by 0.41 eV, or 148% of their measured size. Differences between metals' self-diffusion were off by 0.50 eV, or 54% of their measured size. Most guests' measurements are of the triple product, which includes segregation, and were compared with the route's top over the guest in the perfect crystal. The median of three of our higher-energy boundaries stood for a polycrystal. Each was taken in its easiest direction, though a real polycrystal needs the harder ones too."], "members": [{"member": "H"}, {"member": "B"}, {"member": "C"}, {"member": "N"}, {"member": "O"}, {"member": "S"}, {"member": "Cr"}, {"member": "Cu"}]}]}